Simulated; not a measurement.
{"series": "Si at the Σ19 (116)[1-10] symmetric tilt boundary of bcc metals", "what_changes": "the host", "about": "These values are gathered from the members' own records, and the series may have further members that aren't given here. A pair of members is compared in the methods that have both. The methods disagree on it if two put it in opposite orders, each by more than any stated margin, and it's otherwise too close to tell if one is within that margin. Signs are counted likewise. A percentage is null where the mean size is within the margin. Agreement between methods doesn't show that they're right.", "quantities": [{"quantity": "segregation energy, in eV: the guest's lowest form at the boundary less its lowest in the bulk, so negative where it's bound", "methods_and_checks": ["r²SCAN relaxations, from a learned potential's search, with the other methods as single points on those structures, scaled to their own lattices. They're at 0 K, with one guest in a small periodic cell. In our tests on 14 cases in metals, twice the area moved the lowest segregation energy by 0.04 eV on average (6% of the mean size, and at most 0.20 eV), and the change in the work of separation by 0.05 eV on average (5% of the mean size, and at most 0.39 eV). Harder searches on other potentials found a form over 0.05 eV lower, in the bulk or at the boundary, in none of 40 random cases, and on the faces in 1 of 40. This sort missed its lab check, of segregation energies in metals. Differences between guests' enthalpies in one metal were off by 0.43 eV, or 139% of their measured size. The median of three of our higher-energy boundaries stood for a polycrystal. Ours is the lowest site's energy at 0 K, while a measurement is made hot, and averages over many sites."], "members": [{"member": "Mo", "r²SCAN": -1.62, "PBEsol": -1.51, "RPBE": -1.49}, {"member": "W", "r²SCAN": -2.26, "PBEsol": -2.07, "RPBE": -2.05}], "agreement": {"margin": 0.05, "all methods": {"on_each_member's_sign": {"agree": 2, "disagree": 0}, "on_each_pair's_order": {"agree": 1, "disagree": 0}}, "PBEsol against r²SCAN": {"on_each_member's_sign": {"agree": 2, "disagree": 0}, "on_each_pair's_order": {"agree": 1, "disagree": 0}, "mean_difference": 0.15, "mean_absolute_difference_as_percent_of_the_mean_size": 7.7, "mean_absolute_difference_in_changes_between_members_as_percent_of_their_mean_size": 12.5}, "RPBE against r²SCAN": {"on_each_member's_sign": {"agree": 2, "disagree": 0}, "on_each_pair's_order": {"agree": 1, "disagree": 0}, "mean_difference": 0.17, "mean_absolute_difference_as_percent_of_the_mean_size": 8.8, "mean_absolute_difference_in_changes_between_members_as_percent_of_their_mean_size": 12.5}}}, {"quantity": "change in the ideal work of separation, in eV for each guest, when the boundary is parted into two free faces, with the guest in its lowest form on or just under either face", "methods_and_checks": ["r²SCAN relaxations, from a learned potential's search, with the other methods as single points on those structures, scaled to their own lattices. They're at 0 K, with one guest in a small periodic cell. In our tests on 14 cases in metals, twice the area moved the lowest segregation energy by 0.04 eV on average (6% of the mean size, and at most 0.20 eV), and the change in the work of separation by 0.05 eV on average (5% of the mean size, and at most 0.39 eV). Harder searches on other potentials found a form over 0.05 eV lower, in the bulk or at the boundary, in none of 40 random cases, and on the faces in 1 of 40. This sort passed its lab check, of the sign of a guest's effect on cohesion in metals. Most of those measurements are loose, and the size of the change is unchecked."], "members": [{"member": "Mo", "r²SCAN": -0.12, "PBEsol": -0.04, "RPBE": -0.08}, {"member": "W", "r²SCAN": -0.58, "PBEsol": -0.59, "RPBE": -0.58}], "agreement": {"margin": 0.05, "all methods": {"on_each_member's_sign": {"agree": 1, "disagree": 0, "too_close_to_tell": 1}, "on_each_pair's_order": {"agree": 1, "disagree": 0}}, "PBEsol against r²SCAN": {"on_each_member's_sign": {"agree": 1, "disagree": 0, "too_close_to_tell": 1}, "on_each_pair's_order": {"agree": 1, "disagree": 0}, "mean_difference": 0.035, "mean_absolute_difference_as_percent_of_the_mean_size": 12.9, "mean_absolute_difference_in_changes_between_members_as_percent_of_their_mean_size": 19.6}, "RPBE against r²SCAN": {"on_each_member's_sign": {"agree": 2, "disagree": 0}, "on_each_pair's_order": {"agree": 1, "disagree": 0}, "mean_difference": 0.02, "mean_absolute_difference_as_percent_of_the_mean_size": 5.7, "mean_absolute_difference_in_changes_between_members_as_percent_of_their_mean_size": 8.7}}}]}